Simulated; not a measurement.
{"material": "Pm-3m Ca₃BiN(110) on F-43m BAs(110)", "family": "junctions of semiconductors and insulators", "design": {"substrate": "BAs", "film": "Ca3BiN", "fit": 1}, "method": "One abrupt interface between two stoichiometric slabs in vacuum, at 0 K, with the film strained to the substrate. Indices are on the axes of each space group's standard setting. Each crystal was relaxed beforehand in r²SCAN+rVV10 in VASP. The learned potential PET-MAD ranked its faces and endings, and with D3 chose the arrangement, and but for magnetic metals and some other magnets set the film's thinning and inner displacements and each slab's far face, which DFT holds as they are. r²SCAN+rVV10 in our DFT code (PAW, 480 eV, dipole correction) relaxed up to 6 Å on each side of the interface, and the same atoms of each slab alone, for up to three pairs of endings. The values are those of the pair with the highest work of separation less the cost of its two cuts, which is the potential's less what the bare slabs gain in DFT. Band edges are those of the unstrained bulk crystals in HSE06, plus any spin–orbit shift, lined up by the atoms' potentials in each slab's middle, and followed to the interface along any field there. The spin–orbit shifts of Ca₃BiN are HSE06's own, on that build. They're how far the whole zone's edges move, against the mean potential, when the coupling is turned on. The spin–orbit shifts of BAs are from r²SCAN in VASP.", "check_against_measurements": {"summary": "The valence offsets were compared with published measurements on 103 pairs, whatever face was measured, and the conduction offsets on 40, many of them derived from measured gaps. They were 0.91 and 0.93 eV off (root mean square). Half of the valence offsets were within 0.38 eV, but 19 missed by over 1 eV, and the worst by 3.9 eV. Sorted afterwards, those with a face that is said to be made neutral by a partly filled plane, or with a warning of a field, did no better than predicting no change, and those with a gap of over 6 eV were about 1.2 eV off. The work and the dipole are unchecked. About a fifth of the library was added after this comparison: most of its magnets, ordered alloys and semimetals, every crystal of over 24 atoms, and those with Pr, Nd or a noble gas.", "properties": {"valence offset": {"bar": "missed, with a mean error in a change of 0.92 eV, against a bar of 0.35 and 1.76 for predicting no change", "least_change_taken_as_resolved": "0.95 eV"}, "conduction offset": {"bar": "missed, with a mean error in a change of 0.70 eV, against a bar of 0.35 and 1.42 for predicting no change", "least_change_taken_as_resolved": "0.95 eV"}}}, "known_limit": "Our DFT code often warns that a k-mesh, which is shifted off Γ, lacks the crystal's symmetry. For 107 bulk crystals with that warning, the HSE06 gaps were within 0.1 eV of VASP's. Its effect on the slabs is untested.", "warnings": ["Nothing tests how far the two crystals would react in time, or whether this interface could be grown. Other faces, endings or oxygen contents can give very different values."], "caution": "Some of these results are doubtful; see the notes after them.", "substrate": {"formula": "BAs", "space_group": "F-43m", "lattice_lengths_A": [4.78, 4.78, 4.78], "face": "(110)", "cells_in_the_ending": 1, "outer_planes_before_relaxing": "BAs, BAs at 1.7 Å", "on_the_relaxed_bare_face": "each element's outermost atom lies at a depth of 0.0 Å for As and 0.5 Å for B", "hse06_gap_eV": 1.75, "r2scan_rvv10_gap_without_spin_orbit_coupling_eV": 1.34, "spin_orbit_coupling_included": true, "bare_ionisation_energy_eV": 5.45, "bare_electron_affinity_eV": 3.69}, "film": {"formula": "Ca3BiN", "space_group": "Pm-3m", "lattice_lengths_A": [4.877, 4.877, 4.877], "face": "(110)", "cells_in_the_ending": 1, "outer_planes_before_relaxing": "Ca, CaBiN at 1.7 Å (the cut goes through a plane of Ca₂, and leaves it partly filled, with Ca)", "on_the_relaxed_bare_face": "each element's outermost atom lies at a depth of 0.0 Å for Ca, 1.4 Å for N and 1.4 Å for Bi", "note": "The lattice lengths are the unstrained crystal's, and the bare levels the strained film's.", "hse06_gap_eV": 0.6, "r2scan_rvv10_gap_without_spin_orbit_coupling_eV": 0.7, "spin_orbit_coupling_included": true, "bare_ionisation_energy_eV": 1.54, "bare_electron_affinity_eV": 0.93}, "fit": "1 cell of Ca₃BiN(110) on 2 of BAs(110), with [001] along [001], in 32.3 Å² and 91 atoms; the film is strained by −2.0% and −2.0% in the plane and +0.9% along its normal", "values": {"valence_offset_eV": null, "conduction_offset_eV": null, "work_of_separation_J_per_m2": 0.82, "shortest_distance_across_A": 2.99, "interface_dipole_eV": null, "alignment": null}, "standard_errors": {}, "definitions": {"valence_offset_eV": "The film's valence edge less the substrate's.", "conduction_offset_eV": "The film's conduction edge less the substrate's.", "work_of_separation_J_per_m2": "The energy to part the interface into two relaxed slabs, with the film still strained.", "shortest_distance_across_A": "The shortest distance between an atom of the substrate and one of the film.", "interface_dipole_eV": "How far joining raises the film's levels against the substrate's, from where a common vacuum level puts them."}, "search": ["the learned potential PET-MAD, with D3's dispersion, relaxed 32 placings, and has a work of separation of 1.10 J/m² for this one", "BAs ends, before relaxing and in one cell of its face, in BAs, BAs at 1.7 Å", "Ca₃BiN ends, before relaxing and in one cell of its face, in Ca, CaBiN at 1.7 Å (the cut goes through a plane of Ca₂, and leaves it partly filled, with Ca)"], "other_endings": [], "bonding": "shortest distance across 2.99 Å (Ca–B, the film's atom first); contacts within 1.17 times their covalent radii and 0.7 Å of both atoms' shortest: Ca–B 3.1 per nm² at 2.99 Å, Ca–As 12.4 per nm² at 3.11–3.42 Å", "structure": {"cell_A": [[0.0, 4.78, 0.0], [-6.761, 0.0, 0.0], [0.0, 0.0, 61.44]], "symbols": "B As B As B As B As B As B As B As B As B As B As B As B As B As B As B As B As B As B As B As B As B As B As B As B As B As B As B As B As Ca Ca Bi N Ca Ca Ca Bi N Ca Ca Ca Bi N Ca Ca Ca Bi N Ca Ca Ca Bi N Ca Ca Ca Bi N Ca Ca Ca Bi N Ca", "substrate_atoms": 56, "positions_from_the_learned_potential_A": [[-1.69, 2.12, 7.33], [-3.38, 1.12, 6.8], [-3.38, 4.78, 8.62], [-1.69, 3.61, 8.64], [-1.69, 2.38, 10.34], [-3.38, 1.19, 10.33], [-3.38, 0.0, 12.02], [-1.69, 3.59, 12.02], [-1.69, 2.39, 13.71], [-3.38, 1.2, 13.71], [-3.38, 0.0, 15.4], [-1.69, 3.59, 15.4], [-1.69, 2.39, 17.09], [-3.38, 1.2, 17.09], [-3.38, 4.78, 18.78], [-1.69, 3.59, 18.78], [-1.69, 2.39, 20.47], [-3.38, 1.2, 20.47], [-3.38, 0.0, 22.16], [-1.69, 3.59, 22.16], [-1.69, 2.39, 23.85], [-3.38, 1.2, 23.85], [-3.38, 4.77, 25.52], [-1.69, 3.58, 25.53], [-1.69, 2.36, 27.21], [-3.39, 1.21, 27.23], [-3.42, 4.53, 28.58], [-1.71, 3.53, 29.01], [-5.07, 2.12, 7.33], [-0.0, 1.12, 6.8], [-0.0, 4.78, 8.62], [-5.07, 3.61, 8.64], [-5.07, 2.38, 10.34], [-6.76, 1.19, 10.33], [0.0, 0.0, 12.02], [-5.07, 3.59, 12.02], [-5.07, 2.39, 13.71], [0.0, 1.2, 13.71], [0.0, 0.0, 15.4], [-5.07, 3.59, 15.4], [-5.07, 2.39, 17.09], [0.0, 1.2, 17.09], [0.0, 4.78, 18.78], [-5.07, 3.59, 18.78], [-5.07, 2.39, 20.47], [0.0, 1.2, 20.47], [0.0, 0.0, 22.16], [-5.07, 3.59, 22.16], [-5.07, 2.39, 23.85], [0.0, 1.2, 23.85], [-6.76, 4.77, 25.52], [-5.07, 3.58, 25.54], [-5.07, 2.39, 27.23], [-6.75, 1.21, 27.23], [-6.75, 4.53, 28.58], [-5.08, 3.52, 29.07], [-1.13, 1.19, 54.64], [-3.18, 3.58, 53.34], [-6.45, 3.58, 53.24], [-2.85, 1.19, 53.27], [-4.77, 1.19, 51.69], [-1.38, 1.19, 51.43], [-6.37, 3.58, 49.82], [-3.04, 3.58, 49.8], [-6.37, 1.19, 49.8], [-1.31, 1.19, 48.09], [-4.69, 1.19, 48.09], [-3.0, 3.58, 46.35], [-6.38, 3.58, 46.35], [-3.0, 1.19, 46.35], [-4.69, 1.19, 44.61], [-1.31, 1.19, 44.61], [-6.38, 3.58, 42.87], [-3.0, 3.58, 42.87], [-6.38, 1.19, 42.87], [-1.31, 1.19, 41.13], [-4.69, 1.19, 41.13], [-3.0, 3.58, 39.39], [-6.38, 3.58, 39.39], [-3.0, 1.19, 39.39], [-4.69, 1.19, 37.65], [-1.31, 1.19, 37.65], [-6.36, 3.58, 35.92], [-3.02, 3.58, 36.01], [-6.38, 1.19, 35.99], [-1.4, 1.18, 34.25], [-4.71, 1.19, 34.01], [-3.26, 3.57, 31.99], [-6.48, 3.59, 32.7], [-2.84, 1.17, 32.4], [-1.04, 1.23, 31.0]], "relaxed_positions_A": [[-1.69, 2.12, 7.33], [-3.38, 1.12, 6.8], [-3.38, 4.78, 8.62], [-1.69, 3.61, 8.64], [-1.69, 2.38, 10.34], [-3.38, 1.19, 10.33], [-3.38, 0.0, 12.02], [-1.69, 3.59, 12.02], [-1.69, 2.39, 13.71], [-3.38, 1.2, 13.71], [-3.38, 0.0, 15.4], [-1.69, 3.59, 15.4], [-1.69, 2.39, 17.09], [-3.38, 1.2, 17.09], [-3.38, 4.78, 18.78], [-1.69, 3.59, 18.78], [-1.69, 2.39, 20.47], [-3.38, 1.2, 20.47], [-3.38, 0.0, 22.16], [-1.69, 3.59, 22.16], [-1.69, 2.39, 23.85], [-3.38, 1.2, 23.85], [-3.38, 4.77, 25.53], [-1.69, 3.58, 25.55], [-1.68, 2.37, 27.22], [-3.38, 1.19, 27.24], [-3.41, 4.51, 28.61], [-1.7, 3.51, 29.04], [-5.07, 2.12, 7.33], [-0.0, 1.12, 6.8], [-0.0, 4.78, 8.62], [-5.07, 3.61, 8.64], [-5.07, 2.38, 10.34], [-6.76, 1.19, 10.33], [0.0, 0.0, 12.02], [-5.07, 3.59, 12.02], [-5.07, 2.39, 13.71], [0.0, 1.2, 13.71], [0.0, 0.0, 15.4], [-5.07, 3.59, 15.4], [-5.07, 2.39, 17.09], [0.0, 1.2, 17.09], [0.0, 4.78, 18.78], [-5.07, 3.59, 18.78], [-5.07, 2.39, 20.47], [0.0, 1.2, 20.47], [0.0, 0.0, 22.16], [-5.07, 3.59, 22.16], [-5.07, 2.39, 23.85], [0.0, 1.2, 23.85], [-6.76, 4.77, 25.52], [-5.07, 3.58, 25.56], [-5.06, 2.39, 27.25], [-6.75, 1.19, 27.23], [-6.74, 4.53, 28.62], [-5.08, 3.5, 29.1], [-1.15, 1.18, 54.66], [-3.2, 3.57, 53.36], [-6.47, 3.57, 53.26], [-2.87, 1.18, 53.29], [-4.79, 1.18, 51.71], [-1.4, 1.18, 51.45], [-6.39, 3.57, 49.83], [-3.06, 3.57, 49.82], [-6.39, 1.18, 49.81], [-1.33, 1.18, 48.11], [-4.71, 1.18, 48.11], [-3.02, 3.57, 46.37], [-6.4, 3.57, 46.37], [-3.02, 1.18, 46.37], [-4.71, 1.18, 44.63], [-1.33, 1.18, 44.63], [-6.4, 3.57, 42.89], [-3.02, 3.57, 42.89], [-6.4, 1.18, 42.89], [-1.33, 1.18, 41.15], [-4.71, 1.18, 41.15], [-3.02, 3.57, 39.41], [-6.4, 3.57, 39.41], [-3.02, 1.18, 39.41], [-4.71, 1.18, 37.67], [-1.33, 1.18, 37.67], [-6.39, 3.57, 35.93], [-3.04, 3.57, 35.96], [-6.4, 1.18, 35.98], [-1.42, 1.17, 34.26], [-4.75, 1.17, 34.04], [-3.28, 3.54, 32.01], [-6.51, 3.58, 32.68], [-2.88, 1.16, 32.41], [-1.07, 1.19, 31.0]], "largest_force_eV_per_A": 0.033}, "notes_on_the_results": {"warnings": ["Ca₃BiN's bare levels, and so the dipole, are those of its partly filled plane, and may be far from a real surface's. So may the line-up, where the crystals hardly bond.", "The joined cell has next to no gap in r²SCAN, so the offsets depend on how the states there are filled.", "The comparison with measurements had no search of the whole zone, and took every spin–orbit shift from r²SCAN, so it doesn't test how the edges of Ca₃BiN are found here."], "why_null": "Values of valence_offset_eV, conduction_offset_eV, interface_dipole_eV and alignment that aren't known to be sound are left out."}, "run_times": ["structure search with the learned potential PET-MAD and D3 (91 atoms): 220 s on 16 vCPUs (AMD EPYC).", "r²SCAN+rVV10 potentials and edges of a bulk crystal in our DFT code, 2 runs (2 to 5 atoms): 4 to 5 s each on 16 vCPUs (AMD EPYC).", "HSE06 band edges of a bulk crystal in our DFT code, 2 runs (2 to 5 atoms): 7 to 8 s each on 16 vCPUs (AMD EPYC, Intel Xeon).", "r²SCAN+rVV10 relaxation of a slab in our DFT code, 3 runs (35 to 91 atoms): 62 to 343 s each on 16 vCPUs (Intel Xeon).", "r²SCAN+rVV10 single point of a slab in our DFT code, 3 runs (35 to 91 atoms): 47 to 191 s each on 16 vCPUs (Intel Xeon).", "HSE06 band edges of BAs, at listed points and over the zone, in our DFT code (2 atoms): 9 s on 16 vCPUs (AMD EPYC).", "HSE06 band edges of Ca₃BiN, at listed points and over the zone, in our DFT code (5 atoms): 8 s on 16 vCPUs (AMD EPYC).", "HSE06 band edges of Ca₃BiN over the zone, without and with spin–orbit coupling, each started from r²SCAN, in our DFT code (5 atoms): 58 s on 16 vCPUs (Intel Xeon)."]}